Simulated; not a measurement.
{"formula": "AgMn2InSe4", "space_group": "I-42m", "property": "Bader charges", "method": {"name": "r²SCAN+rVV10, with Bader's analysis of the density", "program": "our DFT code", "known_error": "In our tests on over 100 crystals, our DFT code's and VASP's mean charges of an element differed by 0.01 e in the median, and by about 0.3 e at most, in perchlorates, where our DFT code's match a calculation with all the electrons."}, "notes": ["A Bader charge is not an oxidation state: in a salt it's usually smaller, and in an alloy it also counts how the atoms share the space.", "Our own script averages the atoms' charges, and gives any maximum of the density on a bond between two like atoms of a non-metal or metalloid to those atoms.", "The remaining notes are on the crystal's structure and ground state.", "Without a U, the gap in r²SCAN+rVV10 of a compound with moments on an open d shell can be several times too narrow.", "r²SCAN+rVV10 can choose the wrong magnetic order, or give one to a crystal that really has none."], "values": {"mean_charges_e": {"Ag": 0.32, "Mn": 1.12, "In": 1.15, "Se": -0.93}, "mean_basin_volumes_Å3": {"Ag": 23.4, "Mn": 15.3, "In": 20.7, "Se": 33.2}}, "structure": {"cell": {"a": 5.967, "c": 11.672}, "sites": [["Ag", "2a", 0, 0, 0], ["Mn", "4d", 0, 0.5, 0.25], ["In", "2b", 0, 0, 0.5], ["Se", "8i", 0.2469, 0.2469, 0.368]], "relaxed_in": "r²SCAN+rVV10", "starting_structure": "a guess, made by putting other elements into another crystal's structure, and relaxing or resizing it with learned potentials"}, "ground_state": {"method": "r²SCAN+rVV10", "program": "our DFT code", "energy_above_hull_meV_per_atom": 13, "magnetic_order": "antiferromagnetic"}, "run_times": {"this_property": ["Our DFT code, r²SCAN+rVV10 single point with Bader charges (8 atoms, 200 k-points, spin-polarised): 88 s on 4 vCPUs (AMD EPYC)."]}}